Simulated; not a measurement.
{"material": "Ti2SnC", "structure_type": "space group P6_3/mmc", "space_group": "P6_3/mmc (194)", "method": "Plane-wave PAW DFT, on a perfect, fully ordered crystal. r²SCAN, PBEsol and RPBE each relaxed it at 0 K within its space group, and searched its primitive cell for a lower electronic or magnetic state. Each keeps its own lattice. The main method is r²SCAN, whose lattice and moments any further method takes, with no such search. Spin–orbit coupling is left out unless it's named. The values are thermal means at 295 K over the interpolated bands' Fermi surface, of both spins. ρλ is the resistivity times the mean free path if every state has the same path, and at equal specularity and reflection a lower one usually means that walls and grain boundaries cost less. Its mean is that of the mean conductivity. The ballistic conductance is per area of the named plane. Sheets are counted in the double-zone scheme where the space group sticks bands together. These values have no lab check of their own.", "conventional_cell_by_method": {"r²SCAN": {"a_A": 3.1647, "c_A": 13.7292}, "PBEsol": {"a_A": 3.1383, "c_A": 13.6408}, "RPBE": {"a_A": 3.1973, "c_A": 13.9156}}, "primitive_cell_in_r²SCAN": {"vectors_A": [[3.1647, 0.0, 0.0], [-1.5824, 2.7407, 0.0], [0.0, 0.0, 13.7292]], "fractional_sites": [["Ti", 0.3333, 0.6667, 0.5809], ["Ti", 0.6667, 0.3333, 0.0809], ["Ti", 0.6667, 0.3333, 0.4191], ["Ti", 0.3333, 0.6667, 0.9191], ["Sn", 0.3333, 0.6667, 0.25], ["Sn", 0.6667, 0.3333, 0.75], ["C", 0.0, 0.0, 0.0], ["C", 0.0, 0.0, 0.5]]}, "by_method": {"r²SCAN": {"rho_lambda_1e-16_ohm_m2": {"along a": 10.4, "along c": 26.9, "mean": 13.1}, "ballistic_conductance_1e15_S_m2": {"(0001)": 0.322, "(10-10)": 0.639, "(11-20)": 0.64, "(10-11)": 0.642, "mean over all planes": 0.572}, "area_of_both_spins_per_A2": 23.3, "mean_speed_1e5_m_s": 5.74, "states_per_eV_and_atom": 0.415}, "PBEsol": {"rho_lambda_1e-16_ohm_m2": {"along a": 10.6, "along c": 25.6, "mean": 13.2}, "ballistic_conductance_1e15_S_m2": {"(0001)": 0.337, "(10-10)": 0.633, "(11-20)": 0.634, "(10-11)": 0.637, "mean over all planes": 0.57}, "area_of_both_spins_per_A2": 23.2, "mean_speed_1e5_m_s": 5.47, "states_per_eV_and_atom": 0.431}, "RPBE": {"rho_lambda_1e-16_ohm_m2": {"along a": 10.7, "along c": 28.8, "mean": 13.6}, "ballistic_conductance_1e15_S_m2": {"(0001)": 0.306, "(10-10)": 0.622, "(11-20)": 0.622, "(10-11)": 0.624, "mean over all planes": 0.553}, "area_of_both_spins_per_A2": 22.6, "mean_speed_1e5_m_s": 5.23, "states_per_eV_and_atom": 0.461}, "r²SCAN with spin–orbit coupling": {"rho_lambda_1e-16_ohm_m2": {"along a": 10.4, "along c": 28.2, "mean": 13.2}, "ballistic_conductance_1e15_S_m2": {"(0001)": 0.307, "(10-10)": 0.638, "(11-20)": 0.639, "(10-11)": 0.64, "mean over all planes": 0.568}, "area_of_both_spins_per_A2": 23.2, "mean_speed_1e5_m_s": 5.69, "states_per_eV_and_atom": 0.416}, "LAK": {"rho_lambda_1e-16_ohm_m2": {"along a": 10.3, "along c": 26.9, "mean": 13.0}, "ballistic_conductance_1e15_S_m2": {"(0001)": 0.325, "(10-10)": 0.645, "(11-20)": 0.648, "(10-11)": 0.648, "mean over all planes": 0.578}, "area_of_both_spins_per_A2": 23.5, "mean_speed_1e5_m_s": 6.01, "states_per_eV_and_atom": 0.398}, "TASK": {"rho_lambda_1e-16_ohm_m2": {"along a": 10.5, "along c": 27.0, "mean": 13.2}, "ballistic_conductance_1e15_S_m2": {"(0001)": 0.32, "(10-10)": 0.636, "(11-20)": 0.637, "(10-11)": 0.638, "mean over all planes": 0.569}, "area_of_both_spins_per_A2": 23.2, "mean_speed_1e5_m_s": 6.03, "states_per_eV_and_atom": 0.395}, "HSE06": {"rho_lambda_1e-16_ohm_m2": {"along a": 10.4, "along c": 27.5, "mean": 13.1}, "ballistic_conductance_1e15_S_m2": {"(0001)": 0.314, "(10-10)": 0.64, "(11-20)": 0.642, "(10-11)": 0.643, "mean over all planes": 0.572}, "area_of_both_spins_per_A2": 23.3, "mean_speed_1e5_m_s": 6.93, "states_per_eV_and_atom": 0.334}}, "mean_rho_lambda": {"range_across_methods_as_percent_of_their_mean": 4.3, "over_copper's_in_the_same_functional": {"r²SCAN": 2.0, "PBEsol": 2.02, "RPBE": 1.96, "r²SCAN with spin–orbit coupling": 2.0, "LAK": 1.97, "TASK": 2.01, "HSE06": 1.99}}, "sheets_in_r²SCAN_at_0_K_with_at_least_1_percent_of_the_area": [{"copies": 2, "form": "open", "percent_of_the_area": 62.0, "mean_speed_1e5_m_s": 6.56}, {"copies": 1, "form": "open", "percent_of_the_area": 24.0, "mean_speed_1e5_m_s": 4.65}, {"copies": 1, "form": "open", "percent_of_the_area": 13.0, "mean_speed_1e5_m_s": 3.77}], "percent_of_the_projected_states_within_0.1_eV_of_the_Fermi_level_in_r²SCAN": {"Ti s": 1, "Ti p": 1, "Ti d": 82, "Sn s": 1, "Sn p": 11, "Sn d": 1, "C p": 3}, "run_times": ["r²SCAN relaxation of the crystal, with a search for lower electronic states, in the DFT code (8 atoms): 43 s on 32 vCPUs (AMD EPYC).", "PBEsol relaxation of the crystal, with a search for lower electronic states, in the DFT code (8 atoms): 30 s on 32 vCPUs (AMD EPYC).", "RPBE relaxation of the crystal, with a search for lower electronic states, in the DFT code (8 atoms): 46 s on 32 vCPUs (Intel Xeon).", "r²SCAN Fermi surface, in the DFT code (8 atoms): 21 s on 16 vCPUs (Intel Xeon).", "PBEsol Fermi surface, in the DFT code (8 atoms): 20 s on 16 vCPUs (Intel Xeon).", "RPBE Fermi surface, in the DFT code (8 atoms): 16 s on 16 vCPUs (Intel Xeon 6975P-C).", "r²SCAN with spin–orbit coupling Fermi surface, in the DFT code (8 atoms): 50 s on 16 vCPUs (AMD EPYC 9755).", "LAK Fermi surface, in the DFT code (8 atoms): 12 s on 16 vCPUs (AMD EPYC 9R45).", "TASK Fermi surface, in the DFT code (8 atoms): 16 s on 16 vCPUs (Intel Xeon 6975P-C).", "HSE06 Fermi surface, in the DFT code (8 atoms): 46 s on 16 vCPUs (Intel Xeon 6975P-C)."]}